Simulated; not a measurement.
{"formula": "Ba7Ir(BO3)6", "space_group": "R-3", "property": "magnetic ground state among collinear orders", "method": {"name": "r²SCAN", "program": "The DFT code, and the DFT code for spin–orbit coupling, in r²SCAN's locally collinear form", "known_error": "On insulators without a U in our tests, it told rightly whether a magnet has a net moment or is an antiferromagnet in 124 of 135, missed measured ordered moments by 0.4 μB on average, and gave an order to 9 of 22 that really have none. Its competing phases and elements may have used any of our builds. Put on one zero, their energies agreed within 0.13 meV per atom in nine of ten, but about one magnetic run in fifty ended in another state."}, "notes": ["The moments are spins alone, and a site's is that within a sphere whose radius is about 0.4 of its atom's shortest bond. That holds only a third to three quarters of a 4d or 5d ion's spin.", "A label such as O2 counts that element's sites, in the structure's order.", "The values with spin–orbit coupling rest on a further run, with no atom moved and the spins started along c. All the others leave it out.", "The magnetic orders were compared without spin–orbit coupling, which is strong on Ir, and can change which is lowest."], "caution": "Some of these results are doubtful; see the notes after them.", "structure": {"cell": {"a": 13.067, "c": 9.532}, "sites": [["Ba", "3a", 0, 0, 0], ["Ba", "18f", 0.0361, 0.4679, 0.3002], ["Ir", "3b", 0, 0, 0.5], ["B", "18f", 0.0569, 0.1887, 0.2544], ["O", "18f", 0.0084, 0.2534, 0.2052], ["O", "18f", 0.03, 0.1478, 0.3949], ["O", "18f", 0.0354, 0.8659, 0.1785]], "relaxed_in": "r²SCAN", "starting_structure": "a guess, made by putting other elements into another crystal's structure, and relaxing or resizing it with learned potentials"}, "values": {"magnetic_order": "ferromagnetic", "kind_of_order_is_decided_in_this_method": false, "net_moment_μB_per_formula_unit": 1.0, "magnetisation_T": 0.025, "site_moments_μB": {"Ir": 0.48, "O2": [0.05, 0.0]}, "with_spin_orbit": {"sizes_of_spin_moments_μB": {"Ir": 0.27}, "net_spin_moment_μB_per_formula_unit": 0.58}, "without_it_on_the_same_k_points": {"sizes_of_spin_moments_μB": {"Ir": 0.48}, "net_spin_moment_μB_per_formula_unit": 1.0}, "list_of_orders_from_another_structure_or_filling": [{"order": "spins opposed in all of the Ir–Ir pairs at 8.13 Å, none at 8.19 Å and none at 8.23 Å", "energy_meV_per_magnetic_atom": -0.2}, {"order": "spins opposed in all of the Ir–Ir pairs at 8.13 Å, all at 8.19 Å and all at 8.23 Å", "energy_meV_per_magnetic_atom": -0.2}, {"order": "parallel spins", "energy_meV_per_magnetic_atom": 0}, {"order": "spins opposed in none of the Ir–Ir pairs at 8.13 Å, none at 8.19 Å and all at 8.23 Å", "energy_meV_per_magnetic_atom": 0.0}]}, "ground_state": {"method": "r²SCAN", "program": "The DFT code, and the DFT code for spin–orbit coupling, in r²SCAN's locally collinear form", "energy_above_hull_meV_per_atom": 2}, "notes_on_the_results": {"notes": ["By their coarse meshes of k-points, the list's energies can be several meV off.", "The runs in the list of orders had another structure, spin state or filling of the orbitals than the ground state, so their energies don't measure the coupling of its spins.", "The magnetic order is undecided, since the lowest states are too close to rank with confidence. One of them has opposed spins and no net moment, and the values are for another. The spins lie 8.1 Å or more apart and hardly couple, so they would be paramagnetic at all but the lowest temperatures.", "No state is clearly lower than this one, of those found from 12 collinear starts. The list's distances and energies, per Ir, are from rougher runs with fewer k-points, on one structure close to the final one. With the two compared states relaxed and with the full k-points, the best other state lies 0.2 meV per Ir lower. That is so slight that parallel spins are shown by convention. The list leaves out further states, from 0.0 up.", "Parallel spins gain 134 meV per Ir on leaving the crystal's symmetry, under which the electrons share a degenerate level's orbitals equally. That comes from filling some of those orbitals rather than others, together with the distortion, and mostly from the filling if the atoms hardly move.", "A distortion to a lower symmetry strains the crystal by up to 0.7% and shifts atoms by up to 0.06 Å, which is averaged out in the structure that is given. Before that averaging, Ir has 6 O (4 at 2.01 and 2 at 2.07 Å).", "Holding a net 3 μB per Ir in place of 1 costs 2.4 eV with no atom moved, so that wasn't relaxed. Holding a net 5 μB per Ir in place of 1 costs 4.9 eV with no atom moved, so that wasn't relaxed.", "Without a U, the gap in r²SCAN of a compound with moments on an open d shell can be several times too narrow.", "The two runs' gaps are 0.70 eV with the coupling and 0.58 eV without it, and the gap that is given adds that change to the ground state's own. The spins' common axis was held where it started, and another may be lower in energy.", "With spin–orbit coupling, Ir's spin density can point many ways within each atom, and r²SCAN has no unique form for that. The run with it takes the locally collinear form, which follows the spin's direction at each point. The gap and Ir's spin can depend strongly on that choice, and on the code. The projected form, which is the DFT code's default and takes only the spin along one axis, tends to give narrower gaps, and the multicollinear form wider ones. None is known to be the most accurate.", "The integral of the spin density's size, whatever its direction, is 1.10 μB per formula unit with the coupling and 1.11 without it."]}}